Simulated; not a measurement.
{"formula": "Fr3Sb", "space_group": "P6_3/mmc", "property": "plasma frequency and Fermi velocity", "method": {"name": "r²SCAN+rVV10", "program": "The DFT code and BoltzTraP2 26.3.1", "known_error": "In our tests on 28 metals, its plasma frequencies missed the measured ones by 13% in the median and were mostly too high, most of all in the magnets Fe and FeSn, at 1.7 and 2.6 times the measured."}, "notes": ["BoltzTraP2 interpolated the bands from 264 irreducible k-points. The sums over the Fermi surface are at 300 K, without spin–orbit coupling. The plasma frequency is Drude's, unscreened. All electrons are taken to have one mean free path λ, which isn't calculated. Correlations that make electrons heavier are left out.", "The remaining notes are on the crystal's structure and ground state.", "Nearly all the compounds of Fr from which the hull is built are copies of like elements' compounds, so a missing competing phase is likelier than usual."], "caution": "Some of these results are doubtful; see the notes after them.", "values": {"plasma_frequency_eV": 0.42, "rms_fermi_velocity_1e5_m_per_s": 2.63, "resistivity_times_mean_free_path_1e-16_ohm_m2": null, "lowest_plasma_frequency_eV": 0.4, "highest_plasma_frequency_eV": 0.47, "resistivity_times_mean_free_path_along_best_axis_1e-16_ohm_m2": 927, "resistivity_times_mean_free_path_along_worst_axis_1e-16_ohm_m2": null}, "structure": {"cell": {"a": 6.667, "c": 11.856}, "sites": [["Fr", "2b", 0, 0, 0.25], ["Fr", "4f", "1/3", "2/3", 0.5824], ["Sb", "2c", "1/3", "2/3", 0.25]], "relaxed_in": "r²SCAN+rVV10", "starting_structure": "a guess, made by putting other elements into another crystal's structure, with its cell estimated from like compounds, by learned potentials and a fit to DFT's volumes"}, "ground_state": {"method": "r²SCAN+rVV10", "program": "dft", "energy_above_hull_meV_per_atom": 12, "magnetic_order": "none"}, "notes_on_the_results": {"notes": ["The plasma frequency is 0.40 eV in the ab plane and 0.47 along c, with a root mean square of 0.42. On their own k-mesh, these sums have 0.057 states per eV and atom at the Fermi level.", "The resistivity times λ is 1100 × 10⁻¹⁶ Ω m² in the ab plane and 927 along c, with a harmonic mean of 1100. A product of over 999 isn't given as a value, since it is only rough, and the k-mesh's noise can make it far too low.", "In this method it has few carriers, whose number rests on a slight overlap of the bands, so these figures are only rough.", "The remaining notes are on the crystal's structure and ground state.", "The crystal lies 12 meV per atom above another structure of this formula, one built by analogy with a form of Cs₃Sb, in space group Fm-3m.", "The ground state's bands, in r²SCAN+rVV10, touch or overlap only slightly, and that functional can close a real gap.", "Spin–orbit coupling takes the ground state's density of states at the Fermi level from 0.07 to 0.23 per eV per atom."]}, "run_times": {"this_property": ["r²SCAN+rVV10 single point with band energies (8 atoms, 144 k-points, bands at 24 k-points): 63 s on 4 vCPUs (Intel Xeon).", "r²SCAN+rVV10 single point with band energies, 6 runs (8 atoms, 144 k-points): from 21 s (bands at 56 k-points) to 58 s (bands at 320 k-points) on 16 vCPUs (Intel Xeon), summing to 4.5 min.", "BoltzTraP2, band interpolation and Boltzmann transport, 4 runs (8 atoms): from 2 s (4 bands, 24 irreducible k-points) to 4 s (5 bands, 264 irreducible k-points) on 4 vCPUs (AMD EPYC), summing to 11 s.", "Together these used 77 vCPU-minutes."]}}